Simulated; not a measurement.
{"series": "Core-level shifts of the host's atoms around a guest on a site of In next to a vacancy of In in In₀.₅Ga₀.₅As, with In and Ga in alternate (001) planes (the real alloy is mostly random)", "what_changes": "the guest and the charge, and with them at times the shape or the kind of site", "about": "These values are gathered from the members' own records, and the series may have further members that aren't given here. A pair of members is compared in the methods that have both. The methods disagree on it if two put it in opposite orders, each by more than any stated margin, and it's otherwise too close to tell if one is within that margin. Signs are counted likewise. A percentage is null where the mean size is within the margin. Agreement between methods doesn't show that they're right.", "quantities": [{"quantity": "the As 3d shift of any As that is bonded to H, or else of the defect's own As, or else of the one whose bonds it changes most, or if our count of bonds finds none, of the one within 5.5 Å that has the largest initial-state shift, against its own site in the perfect crystal (or, if it's on none, the mean of the sites), in eV", "methods_and_checks": ["Each is a ΔSCF shift in VASP, with a whole core hole, on r²SCAN's structure in a cell of 216 sites, and is positive for a higher binding energy. A small v is a vacancy. This method missed its lab check: r²SCAN's shifts of hosts' atoms were a mean 56% off those measured for the same bonds at surfaces, at interfaces and in films, mostly too large at charged defects and too small at neutral ones, and its shifts of guests were 89% off. That of Si–H in silicon had the wrong sign, and no metal's line was checked. This PAW file for As freezes the shallow 3d shell that holds the hole, which can put its shifts off, above all beside O or F. With one k-point, atoms that should be alike beside a deep defect in silicon can differ in their places and shifts, and the most shifted of them is the one given. This host's narrow gap probably gives it the same error."], "members": [{"member": "Si_In–v_In(-2)", "note": "The As is on or near a site of its own, 2.4 Å from the nearest part of the defect, and has 1 Si at 2.39 Å and 2 Ga at 2.51 to 2.52 Å.", "r²SCAN": -0.5, "HSE06": -0.52, "PBEsol": -0.47}, {"member": "Sn_In–v_In(-2)", "note": "The As is on or near a site of its own, 2.2 Å from the nearest part of the defect, and has 2 Ga at 2.49 to 2.50 Å and 1 Sn at 2.61 Å.", "r²SCAN": -0.52, "HSE06": -0.54, "PBEsol": -0.48}], "agreement": {"margin": 0.1, "all methods": {"on_each_member's_sign": {"agree": 2, "disagree": 0}, "on_each_pair's_order": {"agree": 0, "disagree": 0, "too_close_to_tell": 1}}, "HSE06 against r²SCAN": {"on_each_member's_sign": {"agree": 2, "disagree": 0}, "on_each_pair's_order": {"agree": 0, "disagree": 0, "too_close_to_tell": 1}, "mean_difference": -0.02, "mean_absolute_difference_as_percent_of_the_mean_size": 3.9, "mean_absolute_difference_in_changes_between_members_as_percent_of_their_mean_size": null}, "PBEsol against r²SCAN": {"on_each_member's_sign": {"agree": 2, "disagree": 0}, "on_each_pair's_order": {"agree": 0, "disagree": 0, "too_close_to_tell": 1}, "mean_difference": 0.035, "mean_absolute_difference_as_percent_of_the_mean_size": 6.9, "mean_absolute_difference_in_changes_between_members_as_percent_of_their_mean_size": null}}}]}